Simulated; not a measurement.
{"material": "Cmcm LaRh(010) on P2₁/c As₂S₃(010)", "family": "metals on semiconductors and insulators", "design": {"substrate": "As2S3", "film": "LaRh", "fit": 1}, "method": "One abrupt interface between two stoichiometric slabs in vacuum, at 0 K, with the film strained to the substrate. Indices are on the axes of each space group's standard setting. Each crystal was relaxed beforehand in r²SCAN+rVV10 in VASP. The learned potential PET-MAD ranked its faces and endings, and with D3 chose the arrangement, and but for magnetic metals and some other magnets set the film's thinning and inner displacements and each slab's far face, which DFT holds as they are. r²SCAN+rVV10 in our DFT code (PAW, 480 eV, dipole correction) relaxed up to 6 Å on each side of the interface, and the same atoms of each slab alone, for up to three pairs of endings. The values are those of the pair with the highest work of separation less the cost of its two cuts, which is the potential's less what the bare slabs gain in DFT. Band edges are those of the unstrained bulk crystals in HSE06, plus any spin–orbit shift from r²SCAN in VASP, lined up by the atoms' potentials in each slab's middle, and followed to the interface along any field there.", "check_against_measurements": {"summary": "The barriers were compared with published measurements on 249 pairs, whatever face was measured and with a pair's two barriers related by its measured gap, and were 0.45 eV off for electrons and 0.53 for holes (root mean square), with the largest misses on wide gaps. Their differences between two substrates under one metal beat predicting none, though for electrons only narrowly without the gaps of over 5 eV, but those between two metals on one substrate didn't: they were 0.44 eV off against 0.38, though 70% of those measured at 0.2 eV or more had the right sign. The works were compared with those of 62 pairs, mostly from liquid drops on ceramics or glass and then raised by 28% (the median by which the solid metals' calculated surface energies exceed their liquids' measured surface tensions), and were 0.76 J/m² too high on average, most of all on nitrides, SiC and diamond, and their differences were worse than predicting none (1.04 against 0.54 J/m²). The dipole is unchecked. Where two metals' barriers were calculated to differ by 0.65 eV or more, the measured difference was typically a third of that, so a ranking of metals is the calculation's, and may not hold in real contacts. The 25 electron barriers that were calculated at 0.6 eV or less, with 1.5 eV or more for holes, were 0.5 eV too low on average. About a fifth of the library was added after this comparison: most of its magnets, ordered alloys and semimetals, every crystal of over 24 atoms, and those with Pr, Nd or a noble gas. Eleven electron barriers with those metals, seven of them Cr's, were then 0.77 eV off, or 0.43 without Cr on BN, which was 2.2 eV too low. Three more were stopped unfinished.", "properties": {"electron barrier": {"bar": "missed, with an error in a change of substrate of 0.63 eV, against a bar of 0.40 and 1.31 for predicting no change", "least_change_taken_as_resolved": "0.65 eV"}, "hole barrier": {"bar": "missed, with an error in a change of substrate of 0.80 eV, against a bar of 0.40 and 1.71 for predicting no change", "least_change_taken_as_resolved": "0.8 eV"}}, "failed": {"a barrier's change between two metals on one substrate": "an error of 0.44 eV, against a bar of 0.40 and 0.38 for predicting no change", "work of separation": "an error in a change of 1.04 J/m², against a bar of 0.45 and 0.54 for predicting no change"}}, "known_limit": "Against measurements of liquid metals on crystals with a gap, this method's works of separation did worse than predicting no change. They are those of ideal, clean faces, and can be many times the measured ones, above all on diamond, SiC and nitrides.", "warnings": ["Nothing tests how far the two crystals would react in time, or whether this interface could be grown. Other faces, endings or oxygen contents can give very different values."], "caution": "Some of these results are doubtful; see the notes after them.", "substrate": {"formula": "As2S3", "space_group": "P2_1/c", "lattice_lengths_A": [4.258, 9.609, 12.206], "face": "(010)", "cells_in_the_ending": 1, "outer_planes_before_relaxing": "S₂, As₂S at 0.9 Å, As₂S at 2.0 Å, S₂ at 2.7 Å", "on_the_relaxed_bare_face": "each element's outermost atom lies at a depth of 0.0 Å for S and 0.7 Å for As", "hse06_gap_eV": 2.7, "r2scan_rvv10_gap_without_spin_orbit_coupling_eV": 2.06, "spin_orbit_coupling_included": true, "bare_ionisation_energy_eV": 6.29, "bare_electron_affinity_eV": 3.59}, "film": {"formula": "LaRh", "space_group": "Cmcm", "lattice_lengths_A": [3.966, 11.513, 4.098], "face": "(010)", "cells_in_the_ending": 1, "outer_planes_before_relaxing": "La, Rh at 0.6 Å, Rh at 2.6 Å", "on_the_relaxed_bare_face": "each element's outermost atom lies at a depth of 0.0 Å for La and 0.6 Å for Rh", "note": "The lattice lengths are the unstrained crystal's, and the bare levels the strained film's.", "bare_work_function_eV": 2.9}, "fit": "3 cells of LaRh(010) on 1 of As₂S₃(010), with [001] along [100], in 48.8 Å² and 64 atoms; the film is strained by +3.9% and −3.6% in the plane and −0.5% along its normal", "values": {"electron_barrier_eV": 1.4, "hole_barrier_eV": 1.3, "work_of_separation_J_per_m2": 2.52, "shortest_distance_across_A": 2.29, "interface_dipole_eV": -2.09}, "standard_errors": {}, "definitions": {"electron_barrier_eV": "The substrate's conduction edge less the Fermi level.", "hole_barrier_eV": "The Fermi level less the substrate's valence edge.", "work_of_separation_J_per_m2": "The energy to part the interface into two relaxed slabs, with the film still strained.", "shortest_distance_across_A": "The shortest distance between an atom of the substrate and one of the film.", "interface_dipole_eV": "How far joining raises the film's levels against the substrate's, from where a common vacuum level puts them."}, "search": ["the learned potential PET-MAD, with D3's dispersion, relaxed 32 placings, and has a work of separation of 2.74 J/m² for this one", "As₂S₃ ends, before relaxing and in one cell of its face, in S₂, As₂S at 0.9 Å, As₂S at 2.0 Å, S₂ at 2.7 Å", "LaRh ends, before relaxing and in one cell of its face, in La, Rh at 0.6 Å, Rh at 2.6 Å"], "other_endings": [], "bonding": "shortest distance across 2.29 Å (Rh–S, the film's atom first); contacts within 1.17 times their covalent radii and 0.7 Å of both atoms' shortest: Rh–S 4.1 per nm² at 2.29–2.34 Å, Rh–As 2.0 per nm² at 2.45 Å, La–S 20.5 per nm² at 2.85–3.27 Å, La–As 8.2 per nm² at 2.89–3.49 Å", "structure": {"cell_A": [[4.258, 0.0, 0.0], [-0.088, 11.472, 0.0], [0.0, 0.0, 43.2]], "symbols": "S S As As S S As As S S S S As As S S As As S S S S As As S S As As S S S S As As S S As As S S La Rh Rh La La Rh Rh La La Rh Rh La La Rh Rh La La Rh Rh La La Rh Rh La", "substrate_atoms": 40, "positions_from_the_learned_potential_A": [[0.11, 9.72, 7.45], [0.16, 4.65, 7.54], [1.6, 11.31, 8.12], [1.66, 3.08, 8.22], [2.47, 7.18, 8.45], [0.38, 1.44, 9.17], [3.75, 8.82, 9.43], [3.77, 5.61, 9.48], [2.23, 10.38, 10.07], [2.28, 4.01, 10.2], [2.02, 7.48, 12.26], [2.08, 1.14, 12.44], [0.55, 5.89, 12.99], [0.57, 2.69, 13.11], [3.93, 10.07, 13.25], [1.84, 4.33, 14.09], [2.65, 8.43, 14.23], [2.72, 0.15, 14.36], [4.16, 6.88, 14.91], [4.2, 1.75, 15.09], [-0.03, 9.72, 17.06], [0.0, 4.6, 17.24], [1.45, 11.32, 17.79], [1.51, 3.04, 17.91], [2.33, 7.14, 18.06], [0.24, 1.4, 18.89], [3.6, 8.78, 19.04], [3.62, 5.58, 19.16], [2.09, 10.33, 19.71], [2.14, 3.99, 19.89], [1.92, 7.3, 21.69], [1.76, 0.92, 23.5], [0.4, 5.75, 22.32], [0.36, 2.5, 23.41], [0.29, 9.01, 23.86], [1.69, 4.47, 23.75], [3.12, 7.22, 23.71], [3.56, 10.25, 25.46], [3.9, 6.22, 26.16], [3.76, 2.59, 25.82], [3.77, 10.12, 35.75], [1.7, 0.56, 35.19], [3.78, 8.22, 33.22], [1.63, 10.13, 32.7], [3.77, 8.33, 30.23], [1.76, 10.19, 29.55], [3.92, 10.04, 27.84], [1.64, 0.63, 26.49], [3.83, 2.48, 35.75], [1.67, 4.38, 35.19], [3.84, 0.57, 33.22], [1.69, 2.48, 32.7], [3.86, 0.53, 30.13], [1.73, 2.42, 29.77], [3.85, 2.46, 28.15], [1.7, 4.39, 26.86], [3.8, 6.3, 35.75], [1.64, 8.21, 35.19], [3.81, 4.4, 33.22], [1.66, 6.31, 32.7], [3.79, 4.35, 30.31], [1.51, 6.37, 29.96], [3.58, 6.32, 28.42], [1.6, 8.23, 26.73]], "relaxed_positions_A": [[0.11, 9.72, 7.45], [0.16, 4.65, 7.54], [1.6, 11.31, 8.12], [1.66, 3.08, 8.22], [2.47, 7.18, 8.45], [0.38, 1.44, 9.17], [3.75, 8.82, 9.43], [3.77, 5.61, 9.48], [2.23, 10.38, 10.07], [2.28, 4.01, 10.2], [2.02, 7.48, 12.26], [2.08, 1.14, 12.44], [0.55, 5.89, 12.99], [0.57, 2.69, 13.11], [3.93, 10.07, 13.25], [1.84, 4.33, 14.09], [2.65, 8.43, 14.23], [2.72, 0.15, 14.36], [4.16, 6.88, 14.91], [4.2, 1.75, 15.09], [-0.03, 9.72, 17.06], [0.0, 4.6, 17.24], [1.45, 11.32, 17.79], [1.51, 3.04, 17.91], [2.33, 7.14, 18.06], [0.24, 1.4, 18.89], [3.6, 8.78, 19.04], [3.62, 5.58, 19.16], [2.09, 10.33, 19.71], [2.14, 3.99, 19.89], [1.91, 7.32, 21.67], [1.73, 0.94, 23.43], [0.42, 5.75, 22.32], [0.34, 2.53, 23.43], [0.24, 9.05, 23.83], [1.71, 4.5, 23.77], [3.11, 7.23, 23.69], [3.51, 10.28, 25.45], [3.86, 6.23, 26.19], [3.75, 2.62, 25.81], [3.8, 10.11, 35.92], [1.74, 0.55, 35.36], [3.81, 8.21, 33.38], [1.67, 10.12, 32.87], [3.82, 8.31, 30.31], [1.9, 10.19, 29.51], [4.11, 10.01, 27.81], [1.6, 0.66, 26.41], [3.86, 2.47, 35.92], [1.71, 4.37, 35.36], [3.87, 0.56, 33.38], [1.73, 2.47, 32.87], [3.89, 0.5, 30.2], [1.66, 2.4, 29.72], [3.75, 2.43, 28.14], [1.69, 4.41, 26.86], [3.83, 6.29, 35.92], [1.68, 8.2, 35.36], [3.84, 4.39, 33.38], [1.7, 6.3, 32.87], [3.84, 4.32, 30.36], [1.56, 6.3, 30.0], [3.64, 6.31, 28.47], [1.61, 8.22, 26.68]], "largest_force_eV_per_A": 0.051}, "notes_on_the_results": {"warnings": ["The joined cell has rearranged, moving an atom of As in As₂S₃ by 2.2 Å, and another search could end elsewhere.", "The crystals have begun to react or mix, and the values include that. These atoms have lost at least half of their shortest bonds to their own crystal, and are bonded to the other: 1 S of As₂S₃ (from As to La), 1 As of As₂S₃ (from S to Rh) and 2 S of As₂S₃ (from As to Rh)."]}, "run_times": ["structure search with the learned potential PET-MAD and D3 (64 atoms): 139 s on 16 vCPUs (AMD EPYC).", "r²SCAN+rVV10 potentials and edges of a bulk crystal in our DFT code (20 atoms): 8 s on 16 vCPUs (AMD EPYC).", "HSE06 band edges of a bulk crystal in our DFT code (20 atoms): 20 s on 16 vCPUs (AMD EPYC).", "r²SCAN+rVV10 relaxation of a slab in our DFT code, 2 runs (40 to 64 atoms): 38 to 238 s each on 16 vCPUs (Intel Xeon).", "r²SCAN+rVV10 single point of a slab in our DFT code, 2 runs (40 to 64 atoms): 49 to 522 s each on 16 vCPUs (Intel Xeon).", "r²SCAN+rVV10 relaxation of a slab in our DFT code (24 atoms): 111 s on 16 vCPUs (Intel Xeon).", "r²SCAN+rVV10 single point of a slab in our DFT code (24 atoms): 109 s on 16 vCPUs (Intel Xeon)."]}